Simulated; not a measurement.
{"material": "amorphous Si₅₉Sr₂₈Al₁₃ oxynitride with 21% N", "family": "silicate, aluminate and oxynitride glasses", "design": {"Al": 13, "Mg": 0, "Sr": 28, "La": 0, "Y": 0, "Sc": 0, "Ta": 0, "Ti": 0, "nitrogen": 21}, "nominal_atomic_percent": {"Si": 23.62, "Sr": 11.21, "Al": 5.21, "O": 47.37, "N": 12.59}, "method": "One small cell of this glass, which a learned potential quenched from the melt. r²SCAN in the DFT code relaxed the atoms without spin, in a cell whose volume the potential had set, and HSE06 was run on the result. A gap lies between a cell's highest filled and lowest empty levels at Γ, so tail and defect states count. The formation energy is from the elements' crystals and O₂ and N₂ molecules, with no correction. The quench is many orders of magnitude faster than any real melt's, and the glass has no hydrogen or pores, so a deposited film may be denser or lighter. This composition may crystallise, unmix or lose nitrogen when it is really melted.", "check_against_measurements": "None of these values has been checked against measurements.", "atoms_in_the_cell": {"Al": 4, "N": 10, "O": 38, "Si": 19, "Sr": 9}, "shows_crystalline_order": false, "formation_energy_ev_per_atom": -2.664, "r2scan_gap_ev": 3.336, "hse06_gap_ev": 4.251, "relaxation": {"converged": true, "steps": 7, "energy_change_ev": -0.107, "largest_force_left_ev_per_angstrom": 0.048}, "structure_from_the_learned_potential": {"cubic_cell_side_angstrom": 10.43, "positions_angstrom": {"Al": [[5.487, 3.019, 6.554], [9.402, 6.583, 1.709], [1.136, 6.509, 4.301], [7.91, 9.609, 5.553]], "N": [[5.172, 8.573, 0.401], [0.735, 6.668, 6.181], [0.859, 5.557, 8.944], [0.91, 10.064, 2.528], [6.479, 3.003, 4.883], [9.372, 7.279, 0.027], [4.694, 10.099, 5.34], [1.53, 2.568, 4.41], [1.057, 3.988, 6.431], [4.815, 6.316, 1.866]], "O": [[5.055, 9.744, 2.803], [6.94, 8.646, 4.464], [4.316, 3.069, 2.847], [0.529, 9.639, 10.213], [4.581, 7.608, 4.317], [10.051, 5.076, 0.938], [0.275, 7.287, 2.704], [9.846, 7.996, 8.165], [2.891, 5.664, 7.698], [9.523, 1.068, 1.059], [8.384, 0.819, 5.183], [6.454, 4.217, 2.201], [0.166, 5.032, 3.965], [8.699, 4.873, 8.991], [6.932, 6.285, 7.586], [2.136, 1.455, 6.881], [7.097, 10.355, 1.409], [6.373, 3.778, 8.031], [5.526, 1.467, 7.386], [4.524, 9.471, 7.97], [7.935, 1.99, 2.862], [8.477, 9.773, 9.394], [1.805, 8.269, 4.287], [7.709, 6.42, 2.236], [2.697, 5.822, 3.666], [4.596, 0.791, 0.716], [7.355, 2.226, 0.191], [6.475, 5.477, 10.245], [3.005, 4.289, 10.225], [1.682, 1.471, 0.705], [1.295, 9.255, 6.998], [3.218, 6.89, 9.992], [9.161, 3.225, 4.978], [3.845, 3.364, 6.095], [5.278, 5.207, 4.255], [6.923, 9.82, 6.983], [2.728, 8.107, 1.762], [9.393, 8.681, 5.692]], "Si": [[0.554, 0.361, 1.054], [5.322, 10.356, 6.861], [5.5, 9.976, 1.215], [2.558, 5.542, 9.35], [7.954, 1.321, 1.361], [0.322, 3.691, 4.889], [1.45, 8.516, 2.703], [9.665, 8.733, 9.626], [5.366, 9.067, 4.239], [3.996, 7.521, 0.871], [5.588, 3.716, 3.564], [4.242, 6.233, 3.489], [9.854, 5.712, 9.842], [0.135, 8.168, 6.749], [2.317, 2.798, 6.023], [7.097, 5.114, 8.676], [1.252, 5.439, 7.25], [6.418, 5.713, 1.503], [7.952, 2.226, 4.462]], "Sr": [[2.622, 0.31, 8.944], [7.669, 6.161, 5.15], [0.662, 0.253, 5.096], [3.267, 7.963, 6.449], [7.88, 1.465, 8.454], [3.221, 0.974, 2.89], [6.616, 8.272, 8.93], [5.085, 3.081, 0.269], [1.624, 3.879, 1.904]]}}, "structure_relaxed_by_dft": {"cubic_cell_side_angstrom": 10.43, "positions_angstrom": {"Al": [[5.485, 3.003, 6.54], [9.394, 6.588, 1.695], [1.135, 6.502, 4.304], [7.926, 9.614, 5.578]], "N": [[5.167, 8.581, 0.406], [0.744, 6.677, 6.186], [0.849, 5.594, 8.941], [0.92, 10.052, 2.534], [6.479, 3.008, 4.866], [9.343, 7.31, 0.021], [4.695, 10.06, 5.361], [1.538, 2.558, 4.413], [1.072, 3.99, 6.43], [4.799, 6.29, 1.839]], "O": [[5.074, 9.718, 2.816], [6.96, 8.637, 4.486], [4.317, 3.052, 2.839], [0.53, 9.654, 10.219], [4.623, 7.581, 4.315], [10.026, 5.084, 0.911], [0.272, 7.262, 2.711], [9.842, 8.03, 8.174], [2.89, 5.648, 7.705], [9.533, 1.069, 1.059], [8.364, 0.835, 5.22], [6.459, 4.213, 2.193], [0.177, 5.018, 3.954], [8.682, 4.921, 8.95], [6.872, 6.308, 7.579], [2.125, 1.458, 6.888], [7.111, 10.336, 1.406], [6.386, 3.787, 8.005], [5.554, 1.454, 7.362], [4.524, 9.486, 7.982], [7.942, 1.962, 2.863], [8.481, 9.825, 9.4], [1.809, 8.259, 4.289], [7.69, 6.437, 2.208], [2.706, 5.816, 3.688], [4.612, 0.791, 0.769], [7.346, 2.215, 0.194], [6.47, 5.482, 10.229], [2.983, 4.314, 10.236], [1.688, 1.474, 0.733], [1.332, 9.248, 6.998], [3.22, 6.92, 9.965], [9.185, 3.199, 4.967], [3.846, 3.34, 6.083], [5.265, 5.195, 4.239], [6.93, 9.788, 7.001], [2.726, 8.072, 1.784], [9.435, 8.738, 5.718]], "Si": [[0.564, 0.365, 1.069], [5.342, 10.334, 6.873], [5.518, 9.969, 1.235], [2.552, 5.565, 9.354], [7.961, 1.303, 1.353], [0.339, 3.689, 4.886], [1.439, 8.501, 2.713], [9.657, 8.771, 9.628], [5.384, 9.059, 4.248], [3.99, 7.526, 0.859], [5.585, 3.71, 3.544], [4.238, 6.229, 3.465], [9.837, 5.745, 9.826], [0.154, 8.177, 6.769], [2.316, 2.787, 6.014], [7.081, 5.129, 8.652], [1.253, 5.444, 7.251], [6.417, 5.702, 1.48], [7.962, 2.225, 4.455]], "Sr": [[2.582, 0.266, 8.935], [7.485, 6.19, 5.123], [0.664, 0.25, 5.111], [3.295, 7.969, 6.445], [7.919, 1.509, 8.454], [3.255, 0.949, 2.916], [6.636, 8.297, 8.968], [5.061, 3.06, 0.285], [1.605, 3.852, 1.871]]}}, "run_times": ["a learned potential's quench at 7 K/ps in LAMMPS, 4 melts to a run, 4 runs (400 to 402 atoms): 3,430 to 4,405 s each on 4 vCPUs (AMD EPYC).", "a learned potential's quench of 6 small cells in LAMMPS (80 atoms): 447 s on 4 vCPUs (AMD EPYC).", "r²SCAN relaxation, 6 runs (80 atoms): 27 to 94 s each on 16 vCPUs (AMD EPYC, Intel Xeon).", "r²SCAN single point, 6 runs (80 atoms): 9 to 18 s each on 16 vCPUs (AMD EPYC, Intel Xeon).", "HSE06 single point, 6 runs (80 atoms): 18 to 21 s each on 16 vCPUs (AMD EPYC, Intel Xeon)."]}